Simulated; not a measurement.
{"property": "ideal tensile strength", "host": "Ge", "host_structure": "hexagonal-diamond", "load": "tension along [0 0 0 1]", "series": ["Ideal strengths of hexagonal-diamond Ge", "The ideal strength of hexagonal-diamond crystals in tension along [0 0 0 1]"], "definition": "The crystal is stretched along [0 0 0 1], which is z, with its atoms and the other five stresses relaxed. The x axis is along [2 -1 -1 0]. The ideal strength is the first peak of the true stress against the engineering strain, along a path that keeps the cell's periodicity and the symmetry that the load leaves. It is an upper bound for a crystal with no defects, and real ones usually fail far below it.", "method": "r²SCAN, PBEsol and RPBE each relaxed the crystal and followed its own path, in VASP 6.6.1 (a patched build), in a cell of 4 atoms with 1,152 k-points and Gaussian smearing of 0.1 eV. All values are from plane waves to 600 eV and the PAW dataset Ge_d_GW. Stresses were corrected for the basis's Pulay stress. An optimiser of ours relaxed whatever the load's symmetry leaves free, until what was left should change the stress by about 1% or 0.02 GPa, though a point, even the peak, can be some 6% high where the crystal is about to give way. The highest point was then nudged, within that symmetry, and relaxed again more tightly. A fall of under 2% or 0.03 GPa isn't counted as a peak. The peak is the highest calculated point, so its strain can be off by half a step, and its stress can be about 2% low. HSE06 is a single point at r²SCAN's peak, on 81 k-points. Its stress is the slope of its energy along that path, with r²SCAN's change to the finer mesh added, so it only estimates its own peak. The runs had no spin, and at the highest stress a start from parallel moments found no lower state. r²SCAN's path was tested near its highest stress, and further back if it was unstable there. The test took the phonons by finite displacements (Phonopy), at the 8 wavevectors of a supercell of 32 atoms with 32 k-points, and long waves in every direction from the elastic constants under that stress. It misses instabilities at other wavevectors, and any that has healed by that strain. Wavevectors are in the conventional cell's reciprocal vectors. Gaps are those on the k-mesh. There is no spin–orbit coupling, zero-point motion or temperature.", "known_errors": "On the cases calculated so far, the main method missed its check against published measurements, most of them taken from abstracts or at second hand: the limit in tension should be at least the strength of the best whiskers, nanowires and sheets, and was 2.4 times that at the median of 31 axes. But it was over 10% below in 5, mostly fcc metals along [1 1 0], whose measurements are themselves doubtful. Over all, the order was right in 84% of the pairs whose measurements differ by over 30%. In a sample of cases, a finer k-mesh with less smearing moved most peaks by under 1%, but several metals' by up to 7%. Where a curve pauses, the mesh can also decide whether that pause counts as the first peak, and so change the value severalfold. Single points in a second code, our DFT code, on the same structures gave most peak stresses within 2%, and all over 1 GPa within 6%. Where PBEsol's peak was estimated in the same way as HSE06's, as a test, it missed that functional's own by 1% at the median, but by over 10% in a few cases.", "peak_stress_GPa": {"r2SCAN": 14.6, "PBEsol": 14.0, "RPBE": 11.1, "HSE06": 15.3}, "agreement": "The methods span 4.2 GPa, or 31% of their mean size.", "strain_at_the_peak_percent": {"r2SCAN": 17.5, "PBEsol": 17.5, "RPBE": 16.4}, "how_the_path_ends": {"r2SCAN, PBEsol and RPBE": "The stress passes through a smooth peak."}, "earlier_instability": "In r²SCAN no tested phonon or long wave is clearly unstable at a strain of 15.0%, where the stress is 99% of its highest.", "peak_stress_over_modulus_under_this_load_r2SCAN": 0.085, "unstrained_crystal": {"space_group": "P6_3/mmc (194)", "conventional_cell_to_which_the_indices_refer": {"r2SCAN": {"a_ang": 4.0, "c_ang": 6.609, "gamma": 120.0}, "PBEsol": {"a_ang": 3.997, "c_ang": 6.593, "gamma": 120.0}, "RPBE": {"a_ang": 4.098, "c_ang": 6.754, "gamma": 120.0}}, "modulus_under_this_load_from_the_elastic_constants_r2SCAN_GPa": 173, "the_same_from_a_parabola_through_the_path's_first_three_points_r2SCAN_GPa": 177, "structure_r2SCAN": {"cell_ang": [[4.0, 0.0, 0.0], [-2.0, 3.464, 0.0], [0.0, 0.0, 6.609]], "atoms_ang": ["Ge 0.000 2.309 0.010", "Ge 2.000 1.155 3.314", "Ge 0.000 2.309 2.482", "Ge 2.000 1.155 5.787"]}}, "path_r2SCAN": {"columns": ["strain_percent", "stress_GPa", "energy_meV_per_atom", "volume_change_percent", "strain_along_x_percent", "strain_along_y_percent", "the_Ge–Ge_bond_that_stretches_most_ang", "gap_eV"], "rows": ["0.0 | 0.0 | 0.0 | 0.0 | 0.0 | 0.0 | 2.472 | 0.08", "1.0 | 1.7 | 1.2 | 0.8 | -0.1 | -0.1 | 2.489 | 0.09", "2.5 | 4.0 | 7.4 | 2.0 | -0.2 | -0.2 | 2.516 | 0.0", "5.0 | 7.37 | 27.9 | 4.1 | -0.4 | -0.4 | 2.564 | 0.0", "7.5 | 10.2 | 59.3 | 6.2 | -0.6 | -0.6 | 2.617 | 0.0", "10.0 | 12.3 | 99.4 | 8.5 | -0.7 | -0.7 | 2.671 | 0.0", "12.5 | 13.8 | 145.8 | 10.6 | -0.8 | -0.8 | 2.737 | 0.0", "15.0 | 14.5 | 195.9 | 12.8 | -1.0 | -1.0 | 2.812 | 0.0", "17.5 | 14.6 | 247.2 | 15.0 | -1.1 | -1.1 | 2.889 | 0.0", "20.0 | 14.4 | 298.2 | 17.1 | -1.2 | -1.2 | 2.971 | 0.0", "22.5 | 13.3 | 346.4 | 19.6 | -1.2 | -1.2 | 3.071 | 0.0"]}, "tests_of_stability_r2SCAN": {"columns": ["strain_percent", "lowest_phonon", "stiffness_of_the_softest_long_wave_GPa"], "rows": ["15.0 | 1.56 THz at q = (0, 0, 0.5) | 14.2"]}, "path_PBEsol_strain_percent_and_stress_GPa": "0.0 -0.01; 1.0 1.48; 2.5 3.56; 5.0 6.68; 7.5 9.29; 10.0 11.4; 12.5 12.9; 15.0 13.8; 17.5 14.0; 20.0 13.6", "path_RPBE_strain_percent_and_stress_GPa": "0.0 -0.02; 1.0 1.28; 2.5 3.06; 5.0 5.65; 7.5 7.79; 10.0 9.44; 12.5 10.5; 15.0 11.0; 16.4 11.1; 17.5 11.0; 18.8 10.9; 20.0 10.5", "at_the_highest_stress_r2SCAN": {"space_group": "P6_3/mmc (194)", "stresses_xx_yy_zz_yz_xz_xy_GPa_tension_positive": [-0.02, -0.02, 14.6, 0.0, 0.0, 0.0], "bonds_in_the_cell_with_their_lengths_unstrained_and_here_ang": ["2 Ge–Ge: 2.47 to 2.89", "6 Ge–Ge: 2.45 to 2.49"], "structure": {"cell_ang": [[3.957, 0.0, 0.0], [-1.978, 3.427, 0.0], [0.0, 0.0, 7.766]], "atoms_ang": ["Ge 0.000 2.284 0.019", "Ge 1.978 1.142 3.902", "Ge 0.000 2.284 2.909", "Ge 1.978 1.142 6.792"]}}, "gaps_there_on_HSE06's_mesh_eV": {"HSE06": 0.0, "r2SCAN": 0.0}, "run_times": ["r²SCAN relaxation of the crystal, in VASP (4 atoms): 521 s on 16 vCPUs (Intel Xeon).", "r²SCAN relaxations along the path, in VASP (4 atoms): 1,055 s on 16 vCPUs (Intel Xeon).", "r²SCAN single point at the peak, and a trial of moments, in VASP (4 atoms): 229 s on 16 vCPUs (AMD EPYC).", "HSE06 single point at the peak, in VASP (4 atoms): 807 s on 32 vCPUs (AMD EPYC).", "r²SCAN single point at the peak, in VASP (4 atoms): 32 s on 16 vCPUs (AMD EPYC).", "r²SCAN phonons and stiffness of the unstrained crystal, in VASP (32 atoms): 9,203 s on 32 vCPUs (Intel Xeon).", "r²SCAN phonons and stiffness of the strained crystal, in VASP (32 atoms): 3,490 s on 32 vCPUs (AMD EPYC).", "PBEsol relaxation of the crystal, in VASP (4 atoms): 192 s on 16 vCPUs (AMD EPYC).", "PBEsol relaxations along the path, in VASP (4 atoms): 593 s on 16 vCPUs (AMD EPYC).", "RPBE relaxation of the crystal, in VASP (4 atoms): 97 s on 16 vCPUs (AMD EPYC).", "RPBE relaxations along the path, in VASP (4 atoms): 413 s on 16 vCPUs (AMD EPYC)."]}